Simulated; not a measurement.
{"reaction": "TaH3I2 + AlH3 → TaH4I + AlH2I", "what": "Exchange of ligands in the gas: I on Ta changes places with H on the Al of AlH3.", "about": "One reaction of two uncharged molecules in the gas. The first is a precursor for atomic layer or chemical vapour deposition, a fragment of one or the product of its earlier exchanges, and the other a co-reactant, etchant, by-product or radical that it may meet. Such reactions run where doses overlap, and are only analogues of those on a surface. The reaction was listed by rule, so the same pair may react faster in another way, and its molecules may never have been made. Each is taken as a monomer, though some, such as BH3 and many of Al's, dimerise. Formulas show which atoms are joined, and no multiple bonds.", "method": {"program": "PySCF 2.15.1, in Gaussian basis sets with density fitting. Elements beyond Kr have scalar-relativistic core potentials, and lighter ones no relativity.", "search": "The learned potential OrbMol-v2 searched each molecule's shapes, conformers and spins. It sought the path from random guesses with the bonds half made, and by drawing the free molecules together, and followed each saddle down on both sides. Isomers of one complex are taken to interconvert freely.", "structures": "The lowest few forms of each molecule and the lowest path's saddles were relaxed in ωB97X-D3(BJ), in def2-TZVP with def2-SVP on C and H. So were that path's intermediates, and the reactants' complex and the deepest one where the potential binds them by over 34 kJ/mol, in one whole spin. That functional also gave the harmonic vibrations (by finite differences), the dipoles, the Mayer bond orders and the Hirshfeld charges, whose free atoms are spherical, spin-restricted Hartree–Fock ones.", "energies": "Single points on those structures in def2-TZVPD, with no counterpoise correction. ωB97M-V is the main method, and each molecule has the spin that is lowest in it. Open shells are unrestricted, and so is a singlet saddle, pair's complex or molecule with a partly filled d shell, where ωB97X-D3(BJ) finds that lower. Those states were tested for stability only in that functional, from which the others start. The d⁰ molecules of Cr, Ru and Os were tested too, unless a doubt says otherwise, but are taken as open shells only where all four functionals prefer that by 8 kJ/mol or more, since exact exchange favours it. Other singlet molecules are restricted and untested. r²SCAN has no exact exchange, and usually puts barriers too low. Spin–orbit coupling is left out, but for the levels of free O, OH and halogen atoms, which are from separate first-order PBE0 runs in our DFT code.", "CCSD(T)": "On restricted Hartree–Fock orbitals with a frozen core, in def2-TZVPP, plus MP2's change on going to def2-QZVPP. It isn't extrapolated to a complete basis. Transition metals' outer s and p shells, and the d shells of Ga to Br and In to I, are correlated in these valence bases with no counterpoise correction, which overbinds their saddles and complexes (by up to 26 kJ/mol, or 39%, in a few tests in MP2).", "thermal_terms": "Ideal gases at 1 bar, of rigid rotors with unscaled harmonic vibrations, each in one conformer. The entropy of modes under about 100 cm⁻¹ is damped by Grimme's formula. All the methods share these terms.", "rates": "Transition-state theory from the free reactants over each saddle, with Eckart's tunnelling. That is in series with their meeting, as hard spheres 5 Å across, and with the products' parting, by detailed balance with such a meeting (or for a single product, with its falling apart at kT/h). They're forward rates, in the limit of high pressure, with any complex in a steady state. An error of 10 kJ/mol changes one eightfold at 300 °C. The shared entropies' error can be tenfold too, and isn't in the spread."}, "known_errors": ["Against measurements on small molecules, ωB97M-V missed three of our five marks. Its reaction enthalpies are off by 7 kJ/mol on average (8%) in 27 cases with no transition metal, which passed, and by 20 (24%) in 14 with one, which missed. Its 16 rates of abstraction are off threefold on average, which passed. Its 12 other rates are off twentyfold, and their changes between like cases by 106%, which missed. The worst are its only two of transition metals: Ti(NMe2)4 with NH3 is ten million times too slow, for no known reason, and Fe(CO)4 with H2, which changes spin, 20,000 times too fast. Its 20 activation energies are off by 7 kJ/mol (42%), which missed. In that order CCSD(T), which lacks that Ti case, is off by 6%, 16%, elevenfold, eightfold and 21%. Four more cases have no calculated rate. Nearly all the rates are of silanes and germanes, and none is of Mo, W, Ru, Rh or Ir, nor of an exchange between centres, a silylation, an addition to an oxo or a transfer of O.", "In 47 random cases with a rate, most of them small, a separate search from other random starts gave one over ten times higher in 1 (2%), by 300,000 times, and over ten times lower in 2.", "DFT refines only the potential's lowest saddle for a stage, unless that fails. "], "molecules": {"TaH3I2": {"spin": "singlet", "reacting_bonds": ["Ta–I 2.59 Å, order 1.25"], "charges_e": ["Ta +0.38"], "dipole_D": 1.71, "symmetry_number": 2}, "AlH3": {"spin": "singlet", "reacting_bonds": ["Al–H 1.59 Å, order 0.95"], "charges_e": ["Al +0.49"], "dipole_D": 0.0, "symmetry_number": 6}, "TaH4I": {"spin": "singlet", "reacting_bonds": ["Ta–H 1.75 Å, order 0.97"], "charges_e": ["Ta +0.52"], "dipole_D": 1.76, "symmetry_number": 4}, "AlH2I": {"spin": "singlet", "reacting_bonds": ["Al–I 2.45 Å, order 1.20"], "charges_e": ["Al +0.46"], "dipole_D": 1.02, "symmetry_number": 2}}, "reaction_enthalpy_at_298_K_kJ_mol": {"ωB97M-V": 33.1, "PW6B95-D3(BJ)": 43.4, "PBE0-D3(BJ)": 41.8, "r²SCAN-D4": 42.9, "CCSD(T)": 54.3, "range": "21.2 kJ/mol, 49% of their mean size", "signs": "agree"}, "of_which_zero_point_kJ_mol": -0.4, "reaction_entropy_at_298_K_J_mol_K": 12.3, "ωB97M-V_reaction_free_energy_at_1_bar_kJ_mol": {"100 °C": 28.1, "200 °C": 26.0, "300 °C": 23.9, "400 °C": 21.5}, "paths": [{"whole_spin": "singlet", "tries": 64, "path": "The lowest found. A lower one may exist.", "stages": [{"no_saddle_in_DFT": "On the potential the free reactants can fall together into the products' complex with no barrier. ωB97X-D3(BJ) single points at 16 places on that approach, from +1 to -142 kJ/mol over those molecules in their lowest spins, rise by 8 kJ/mol, so there may be a barrier of up to about that, but a search from their top found no saddle of this reaction."}], "lowest_complexes_found": [{"what": "the reactants' complex", "enthalpy_over_the_free_reactants_at_298_K_kJ_mol": {"ωB97M-V": -176.1, "PW6B95-D3(BJ)": -198.2, "PBE0-D3(BJ)": -198.1, "r²SCAN-D4": -191.1, "range": "22.1 kJ/mol, 12% of their mean size", "signs": "agree"}, "entropy_at_298_K_J_mol_K": -176.4, "parting": ["Ta–I 2.65 Å, order 1.13", "Al–H 1.69 Å, order 0.53"], "forming": ["Ta–H 1.95 Å, order 0.40", "Al–I 4.03 Å, order 0.00"], "other_bonds_between_the_two": ["Ta–Al 2.53 Å, order 0.66", "Ta–H 1.95 Å, order 0.40", "H–Al 1.69 Å, order 0.51"], "charge_on_the_first_reactants_atoms_e": -0.23}, {"what": "the products' complex", "enthalpy_over_the_free_reactants_at_298_K_kJ_mol": {"ωB97M-V": -151.6, "PW6B95-D3(BJ)": -163.5, "PBE0-D3(BJ)": -163.0, "r²SCAN-D4": -153.4, "range": "11.9 kJ/mol, 8% of their mean size", "signs": "agree"}, "entropy_at_298_K_J_mol_K": -165.2, "parting": ["Ta–I 2.95 Å, order 0.43", "Al–H 3.32 Å, order 0.00"], "forming": ["Ta–H 1.75 Å, order 0.97", "Al–I 2.54 Å, order 0.88"], "other_bonds_between_the_two": ["Ta–Al 2.64 Å, order 0.47", "Ta–H 1.98 Å, order 0.37", "H–Al 1.68 Å, order 0.53"], "charge_on_the_first_reactants_atoms_e": -0.11}]}], "rates": {"no_saddle": "The methods enter only by the reaction's free energy, so their agreement says nothing of the rate's error.", "°C": [100, 200, 300, 400], "log10_rate_constant_cm3_per_molecule_and_s": {"ωB97M-V": [-13.6, -12.5, -11.7, -11.2], "PW6B95-D3(BJ)": [-15.0, -13.6, -12.7, -12.0], "PBE0-D3(BJ)": [-14.8, -13.4, -12.5, -11.9], "r²SCAN-D4": [-15.0, -13.6, -12.6, -12.0], "CCSD(T)": [-16.6, -14.8, -13.7, -12.8], "range": [3.0, 2.3, 2.0, 1.6]}, "ωB97M-V_log10_chance_per_collision": [-4.2, -3.2, -2.5, -2.0], "ωB97M-V_limited_at_300_°C_by": "the products' parting, so this is only a ceiling, and the need to line up can make the real rate far lower"}, "doubts": ["Some of these results are doubtful; see the notes after them."], "notes_on_the_results": {"doubts": ["A stage of the singlet path has no saddle in DFT, and its rate takes that stage to be no bottleneck.", "At 100 °C and 1 bar a complex's free energy in ωB97M-V is 110 kJ/mol under both the free reactants' and the products'. So once collisions have cooled it the pair can be held there, and the products may come far more slowly than this rate, which counts only free reactants."]}, "run_times": ["search over shapes, conformers and spins, with the learned potential OrbMol-v2, 4 runs (4 to 6 atoms): 10 to 18 s each on 4 vCPUs (AMD EPYC, Intel Xeon).", "ωB97X-D3(BJ) relaxations and vibrations, and single points in four functionals, in PySCF, 3 runs (6 atoms): 102 to 267 s each on 8 vCPUs (AMD EPYC, Intel Xeon).", "search for forms with the ligands in other places, with the learned potential OrbMol-v2, 2 runs (6 atoms): 24 to 30 s each on 4 vCPUs (AMD EPYC).", "ωB97X-D3(BJ) relaxations and vibrations, and single points in four functionals, in PySCF, 3 runs (4 to 6 atoms): 15 to 125 s each on 4 vCPUs (AMD EPYC, Intel Xeon).", "search for a reaction's path, with the learned potential OrbMol-v2 (10 atoms): 120 s on 16 vCPUs (Intel Xeon).", "ωB97X-D3(BJ) single points along a path, and a saddle search from its top, in PySCF (10 atoms): 2,599 s on 8 vCPUs (AMD EPYC).", "ωB97X-D3(BJ) relaxation of a complex, its vibrations, and single points in four functionals, in PySCF, 2 runs (10 atoms): 489 to 609 s each on 8 vCPUs (AMD EPYC).", "CCSD(T) in a triple-zeta basis, and MP2 in that and a quadruple-zeta one, in PySCF, 2 runs (6 atoms): 143 to 544 s each on 8 vCPUs (AMD EPYC, Intel Xeon).", "CCSD(T) in a triple-zeta basis, and MP2 in that and a quadruple-zeta one, in PySCF, 2 runs (4 atoms): 7 to 31 s each on 4 vCPUs (AMD EPYC)."]}